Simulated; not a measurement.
{"series": "Adsorption of the compounds MF3 on Si₀.₅Ge₀.₅(100)-(2×1), with one H on each dimer atom", "what_changes": "the central atom M", "about": "These values are gathered from the members' own records, and the series may have further members that aren't given here. A pair of members is compared in the methods that have both. The methods disagree on it if two put it in opposite orders, each by more than any stated margin, and it's otherwise too close to tell if one is within that margin. Signs are counted likewise. A percentage is null where the mean size is within the margin. Agreement between methods doesn't show that they're right.", "quantities": [{"quantity": "adsorption energy, in eV", "methods_and_checks": ["Plane-wave PAW DFT, with one adsorbate in a periodic slab's cell. A learned potential proposed the poses, r²SCAN+rVV10 relaxed the best, and the other functionals took its lowest structure, which they relaxed again on metals and left as it was elsewhere, so another form may be lower in them. Each value is for the lowest structure found in which the adsorbate stays whole, counted from the clean slab and the free adsorbate, and is negative for binding. A member that reacted in every start, or in effect in its lowest structure, is missing. Reactions weren't searched for and no barrier was calculated, so a member with no remark on a lower product may be only metastable too. Members can also differ in their cell, as each one's coverage shows, and unlike surfaces in their slab's thickness and in how fully they're ended."], "members": [{"member": "BF3", "note": "0.8 per nm²; no bond to the surface; its class is unchecked against measurements", "r²SCAN+rVV10": -0.23, "rev-vdW-DF2": -0.18, "RPBE-D3": -0.15, "HSE06-D3": -0.2, "ωB97M-V": -0.23}, {"member": "NF3", "note": "0.8 per nm²; no bond to the surface; the search also met a lower product of a reaction, at -2.90 eV in r²SCAN+rVV10; its class is unchecked against measurements", "r²SCAN+rVV10": -0.18, "rev-vdW-DF2": -0.14, "RPBE-D3": -0.08, "HSE06-D3": -0.12, "ωB97M-V": -0.19}, {"member": "ClF3", "note": "0.8 per nm²; Cl partly bonded to the surface's H at 1.71 Å; the search also met a lower product of a reaction, at -10.01 eV in r²SCAN+rVV10; its class is unchecked against measurements", "r²SCAN+rVV10": -0.55, "rev-vdW-DF2": -0.66, "RPBE-D3": -0.54, "HSE06-D3": -0.25, "ωB97M-V": 0.09}], "agreement": {"margin": 0.05, "all methods": {"on_each_member's_sign": {"agree": 2, "disagree": 1}, "on_each_pair's_order": {"agree": 0, "disagree": 2, "too_close_to_tell": 1}}, "rev-vdW-DF2 against r²SCAN+rVV10": {"on_each_member's_sign": {"agree": 3, "disagree": 0}, "on_each_pair's_order": {"agree": 2, "disagree": 0, "too_close_to_tell": 1}, "mean_difference": -0.00667, "mean_absolute_difference_as_percent_of_the_mean_size": 20.8, "mean_absolute_difference_in_changes_between_members_as_percent_of_their_mean_size": 43.2}, "RPBE-D3 against r²SCAN+rVV10": {"on_each_member's_sign": {"agree": 3, "disagree": 0}, "on_each_pair's_order": {"agree": 2, "disagree": 0, "too_close_to_tell": 1}, "mean_difference": 0.0633, "mean_absolute_difference_as_percent_of_the_mean_size": 19.8, "mean_absolute_difference_in_changes_between_members_as_percent_of_their_mean_size": 24.3}, "HSE06-D3 against r²SCAN+rVV10": {"on_each_member's_sign": {"agree": 3, "disagree": 0}, "on_each_pair's_order": {"agree": 1, "disagree": 0, "too_close_to_tell": 2}, "mean_difference": 0.13, "mean_absolute_difference_as_percent_of_the_mean_size": 40.6, "mean_absolute_difference_in_changes_between_members_as_percent_of_their_mean_size": 73.0}, "ωB97M-V against r²SCAN+rVV10": {"on_each_member's_sign": {"agree": 2, "disagree": 1}, "on_each_pair's_order": {"agree": 0, "disagree": 2, "too_close_to_tell": 1}, "mean_difference": 0.21, "mean_absolute_difference_as_percent_of_the_mean_size": 67.7, "mean_absolute_difference_in_changes_between_members_as_percent_of_their_mean_size": 175.7}}}]}